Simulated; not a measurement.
{"formula": "NaEu2Te3", "space_group": "C2/c", "property": "Bader charges", "method": {"name": "r²SCAN+rVV10, with Bader's analysis of the density", "program": "our DFT code", "known_error": "In our tests on over 100 crystals, our DFT code's and VASP's mean charges of an element differed by 0.01 e in the median, and by about 0.3 e at most, in perchlorates, where our DFT code's match a calculation with all the electrons."}, "notes": ["A Bader charge is not an oxidation state: in a salt it's usually smaller, and in an alloy it also counts how the atoms share the space.", "Our own script averages the atoms' charges, and gives any maximum of the density on a bond between two like atoms of a non-metal or metalloid to those atoms.", "Electrons between the atoms, as in an electride, count as an atom's unless the density has a maximum there.", "The values leave out spin–orbit coupling.", "The remaining notes are on the crystal's structure and ground state.", "r²SCAN can make the volume of a compound of divalent Eu 5% too small."], "caution": "The crystal's structure or ground state is in some doubt; see the notes after the results.", "values": {"mean_charges_e": {"Na": 0.85, "Eu": 1.54, "Te": -1.31}, "mean_basin_volumes_Å3": {"Na": 10.1, "Eu": 20.9, "Te": 49.1}}, "structure": {"cell": {"a": 7.858, "b": 13.649, "c": 7.883, "beta": 109.69}, "sites": [["Na", "4e", 0, 0.5829, 0.25], ["Eu", "4e", 0, 0.2523, 0.25], ["Eu", "4e", 0, 0.9159, 0.25], ["Te", "4c", 0.25, 0.25, 0], ["Te", "8f", 0.2428, 0.0849, 0.5001]], "relaxed_in": "r²SCAN+rVV10", "starting_structure": "a guess, made by putting other elements into another crystal's structure, and relaxing or resizing it with learned potentials"}, "ground_state": {"method": "r²SCAN+rVV10", "program": "our DFT code", "energy_above_hull_meV_per_atom": 5, "magnetic_order": "ferromagnetic"}, "notes_on_the_results": {"notes": ["The remaining notes are on the crystal's structure and ground state.", "r²SCAN puts europium's filled 4f states too high, which often closes a gap, and then makes its magnetic order unreliable. In that functional the crystal's electrons nearly fill whole bands, so the real one may well be a semiconductor.", "Spin–orbit coupling takes the ground state's density of states at the Fermi level from 1.02 to 1.40 per eV per atom. So large a change may come from a sharp peak, and is then unreliable.", "r²SCAN+rVV10 can choose the wrong magnetic order in a metal."]}, "run_times": {"this_property": ["Our DFT code, r²SCAN+rVV10 single point with Bader charges (12 atoms, 288 k-points, spin-polarised): 3.3 min on 16 vCPUs (AMD EPYC)."]}}